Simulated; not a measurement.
{"series": "Ordered monolayers: R = 1H,1H,2H,2H-perfluorodecyl; Si(100)-(2×1), with one H on each dimer atom; 2.26 molecules per nm²", "what_changes": "the head", "about": "These values are gathered from the members' own records, and the series may have further members that aren't given here. A pair of members is compared in the methods that have both. The methods disagree on it if two put it in opposite orders, each by more than any stated margin, and it's otherwise too close to tell if one is within that margin. Signs are counted likewise. A percentage is null where the mean size is within the margin. Agreement between methods doesn't show that they're right.", "quantities": [{"quantity": "the energy of the equation, per molecule, in eV", "methods_and_checks": ["Plane-wave PAW DFT in VASP 6.6.1, at 0 K with no vibrations. rev-vdW-DF2 relaxed the structures, and r²SCAN+rVV10, optB88-vdW and BEEF-vdW are single points on those. These calculations missed our marks against measured monolayers, as their changes of work function are off by 69 to 87%, mostly too negative, and their energies are unchecked. A second, harder search of 55 random layers found a packing over 0.1 eV lower for 3 of them, by up to 0.3 eV (16%). It moved their changes of work function, which depend strongly on the packing, by about 0.14 eV (12%) on average, and by up to 1.6 eV."], "members": [{"member": "Si–H* + R–CH=CH₂ → Si–CH₂CH₂R*", "rev-vdW-DF2": -2.09, "r²SCAN+rVV10": -2.29, "optB88-vdW": -2.54, "BEEF-vdW": -2.08}, {"member": "Si–H* + R–C≡CH → Si–CH=CHR*", "rev-vdW-DF2": -2.71, "r²SCAN+rVV10": -2.89, "optB88-vdW": -3.1, "BEEF-vdW": -2.75}], "agreement": {"margin": 0.1, "all methods": {"on_each_member's_sign": {"agree": 2, "disagree": 0}, "on_each_pair's_order": {"agree": 1, "disagree": 0}}, "r²SCAN+rVV10 against rev-vdW-DF2": {"on_each_member's_sign": {"agree": 2, "disagree": 0}, "on_each_pair's_order": {"agree": 1, "disagree": 0}, "mean_difference": -0.19, "mean_absolute_difference_as_percent_of_the_mean_size": 7.9, "mean_absolute_difference_in_changes_between_members_as_percent_of_their_mean_size": 3.2}, "optB88-vdW against rev-vdW-DF2": {"on_each_member's_sign": {"agree": 2, "disagree": 0}, "on_each_pair's_order": {"agree": 1, "disagree": 0}, "mean_difference": -0.42, "mean_absolute_difference_as_percent_of_the_mean_size": 17.5, "mean_absolute_difference_in_changes_between_members_as_percent_of_their_mean_size": 9.7}, "BEEF-vdW against rev-vdW-DF2": {"on_each_member's_sign": {"agree": 2, "disagree": 0}, "on_each_pair's_order": {"agree": 1, "disagree": 0}, "mean_difference": -0.015, "mean_absolute_difference_as_percent_of_the_mean_size": 1.0, "mean_absolute_difference_in_changes_between_members_as_percent_of_their_mean_size": 8.1}}}, {"quantity": "the change of work function, in eV", "methods_and_checks": ["Plane-wave PAW DFT in VASP 6.6.1, at 0 K with no vibrations. rev-vdW-DF2 relaxed the structures, and r²SCAN+rVV10, optB88-vdW and BEEF-vdW are single points on those. These calculations missed our marks against measured monolayers, as their changes of work function are off by 69 to 87%, mostly too negative, and their energies are unchecked. A second, harder search of 55 random layers found a packing over 0.1 eV lower for 3 of them, by up to 0.3 eV (16%). It moved their changes of work function, which depend strongly on the packing, by about 0.14 eV (12%) on average, and by up to 1.6 eV."], "members": [{"member": "Si–H* + R–CH=CH₂ → Si–CH₂CH₂R*", "rev-vdW-DF2": -0.07, "r²SCAN+rVV10": -0.06, "optB88-vdW": -0.07, "BEEF-vdW": -0.08}, {"member": "Si–H* + R–C≡CH → Si–CH=CHR*", "rev-vdW-DF2": 0.51, "r²SCAN+rVV10": 0.5, "optB88-vdW": 0.52, "BEEF-vdW": 0.52}], "agreement": {"margin": 0.3, "all methods": {"on_each_member's_sign": {"agree": 1, "disagree": 0, "too_close_to_tell": 1}, "on_each_pair's_order": {"agree": 1, "disagree": 0}}, "r²SCAN+rVV10 against rev-vdW-DF2": {"on_each_member's_sign": {"agree": 1, "disagree": 0, "too_close_to_tell": 1}, "on_each_pair's_order": {"agree": 1, "disagree": 0}, "mean_difference": 0.0, "mean_absolute_difference_as_percent_of_the_mean_size": null, "mean_absolute_difference_in_changes_between_members_as_percent_of_their_mean_size": 3.4}, "optB88-vdW against rev-vdW-DF2": {"on_each_member's_sign": {"agree": 1, "disagree": 0, "too_close_to_tell": 1}, "on_each_pair's_order": {"agree": 1, "disagree": 0}, "mean_difference": 0.005, "mean_absolute_difference_as_percent_of_the_mean_size": null, "mean_absolute_difference_in_changes_between_members_as_percent_of_their_mean_size": 1.7}, "BEEF-vdW against rev-vdW-DF2": {"on_each_member's_sign": {"agree": 1, "disagree": 0, "too_close_to_tell": 1}, "on_each_pair's_order": {"agree": 1, "disagree": 0}, "mean_difference": 0.0, "mean_absolute_difference_as_percent_of_the_mean_size": null, "mean_absolute_difference_in_changes_between_members_as_percent_of_their_mean_size": 3.4}}}]}